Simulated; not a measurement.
{"material": "P2₁/m V₂O₅(001) on P-3m1 Ge₂As₂Te₅(0001)", "family": "junctions of semiconductors and insulators", "design": {"substrate": "Ge2As2Te5", "film": "V2O5", "fit": 1}, "method": "One abrupt interface between two stoichiometric slabs in vacuum, at 0 K, with the film strained to the substrate. Indices are on the axes of each space group's standard setting. Each crystal was relaxed beforehand in r²SCAN+rVV10 in VASP. The learned potential PET-MAD ranked its faces and endings, and with D3 chose the arrangement, and but for magnetic metals and some other magnets set the film's thinning and inner displacements and each slab's far face, which DFT holds as they are. r²SCAN+rVV10 in our DFT code (PAW, 480 eV, dipole correction) relaxed up to 6 Å on each side of the interface, and the same atoms of each slab alone, for up to three pairs of endings. The values are those of the pair with the highest work of separation less the cost of its two cuts, which is the potential's less what the bare slabs gain in DFT. Band edges are those of the unstrained bulk crystals in HSE06, plus any spin–orbit shift from r²SCAN in VASP, lined up by the atoms' potentials in each slab's middle, and followed to the interface along any field there.", "check_against_measurements": {"summary": "The valence offsets were compared with published measurements on 103 pairs, whatever face was measured, and the conduction offsets on 40, many of them derived from measured gaps. They were 0.91 and 0.93 eV off (root mean square). Half of the valence offsets were within 0.38 eV, but 19 missed by over 1 eV, and the worst by 3.9 eV. Sorted afterwards, those with a face that is said to be made neutral by a partly filled plane, or with a warning of a field, did no better than predicting no change, and those with a gap of over 6 eV were about 1.2 eV off. The work and the dipole are unchecked. About a fifth of the library was added after this comparison: most of its magnets, ordered alloys and semimetals, every crystal of over 24 atoms, and those with Pr, Nd or a noble gas.", "properties": {"valence offset": {"bar": "missed, with a mean error in a change of 0.92 eV, against a bar of 0.35 and 1.76 for predicting no change", "least_change_taken_as_resolved": "0.95 eV"}, "conduction offset": {"bar": "missed, with a mean error in a change of 0.70 eV, against a bar of 0.35 and 1.42 for predicting no change", "least_change_taken_as_resolved": "0.95 eV"}}}, "warnings": ["Spin–orbit coupling may close or invert Ge₂As₂Te₅'s gap, which these edges don't allow for, so they may be out by a few tenths of an eV.", "Nothing tests how far the two crystals would react in time, or whether this interface could be grown. Other faces, endings or oxygen contents can give very different values."], "caution": "Some of these results are doubtful; see the notes after them.", "substrate": {"formula": "Ge2As2Te5", "space_group": "P-3m1", "lattice_lengths_A": [4.111, 4.111, 16.885], "face": "(0001)", "cells_in_the_ending": 1, "outer_planes_before_relaxing": "Te, As at 1.5 Å", "on_the_relaxed_bare_face": "each element's outermost atom lies at a depth of 0.0 Å for Te, 1.5 Å for As and 5.1 Å for Ge", "hse06_gap_eV": 0.45, "r2scan_rvv10_gap_without_spin_orbit_coupling_eV": 0.33, "spin_orbit_coupling_included": true, "bare_ionisation_energy_eV": 4.73, "bare_electron_affinity_eV": 4.28}, "film": {"formula": "V2O5", "space_group": "P2_1/m", "lattice_lengths_A": [6.248, 3.549, 6.996], "face": "(001)", "cells_in_the_ending": 1, "outer_planes_before_relaxing": "O, VO at 1.5 Å, O₂ at 2.2 Å, V at 2.8 Å", "on_the_relaxed_bare_face": "each element's outermost atom lies at a depth of 0.0 Å for O and 1.5 Å for V", "note": "The lattice lengths are the unstrained crystal's, and the bare levels the strained film's.", "hse06_gap_eV": 2.83, "r2scan_rvv10_gap_without_spin_orbit_coupling_eV": 1.75, "spin_orbit_coupling_included": false, "bare_ionisation_energy_eV": 9.77, "bare_electron_affinity_eV": 6.94}, "fit": "2 cells of V₂O₅(001) on 3 of Ge₂As₂Te₅(0001), with [1-10] along [1-100], in 43.9 Å² and 138 atoms; the film is strained by +0.3% and −1.3% in the plane and +1.5% along its normal", "values": {"valence_offset_eV": -2.4, "conduction_offset_eV": -0.02, "work_of_separation_J_per_m2": 0.4, "shortest_distance_across_A": 2.9, "interface_dipole_eV": 2.64, "alignment": "between types I and II, as the two conduction edges are nearly level"}, "standard_errors": {"valence_offset_eV": 0.2, "conduction_offset_eV": 0.2, "interface_dipole_eV": 0.2}, "definitions": {"valence_offset_eV": "The film's valence edge less the substrate's.", "conduction_offset_eV": "The film's conduction edge less the substrate's.", "work_of_separation_J_per_m2": "The energy to part the interface into two relaxed slabs, with the film still strained.", "shortest_distance_across_A": "The shortest distance between an atom of the substrate and one of the film.", "interface_dipole_eV": "How far joining raises the film's levels against the substrate's, from where a common vacuum level puts them.", "standard_errors": "Rough allowances for tied endings, a field in a slab, charge in r²SCAN's bands or a semimetal's gap on the k-mesh. They aren't statistical, and leave out the method's own error."}, "search": ["the learned potential PET-MAD, with D3's dispersion, relaxed 32 placings, and has a work of separation of 0.50 J/m² for this one", "Ge₂As₂Te₅ ends, before relaxing and in one cell of its face, in Te, As at 1.5 Å", "V₂O₅ ends, before relaxing and in one cell of its face, in O, VO at 1.5 Å, O₂ at 2.2 Å, V at 2.8 Å"], "other_endings": [], "bonding": "shortest distance across 2.90 Å (O–Te, the film's atom first); contacts within 1.17 times their covalent radii and 0.7 Å of both atoms' shortest: none", "structure": {"cell_A": [[0.0, 7.12, 0.0], [-6.167, -3.56, 0.0], [0.0, 0.0, 67.2]], "symbols": "Te As Te Ge Te Ge Te As Te Te As Te Ge Te Ge Te As Te Te As Te Ge Te Ge Te As Te Te As Te Ge Te Ge Te As Te Te As Te Ge Te Ge Te As Te Te As Te Ge Te Ge Te As Te O O V O O V O O V O O V O O O O V O O V O O V O O V O O O O V O O V O O V O O V O O O O V O O V O O V O O V O O O O V O O V O O V O O V O O O O V O O V O O V O O V O O", "substrate_atoms": 54, "positions_from_the_learned_potential_A": [[-2.05, 1.19, 6.64], [-4.11, 0.0, 8.2], [-4.11, 2.37, 10.03], [-2.06, 1.19, 11.72], [-4.11, -0.0, 13.5], [-4.11, 2.37, 15.27], [-2.06, 1.19, 16.97], [-4.11, -0.0, 18.84], [-4.11, 2.37, 20.37], [-2.06, 1.19, 23.51], [-4.11, -0.0, 25.04], [-4.11, 2.37, 26.91], [-2.06, 1.19, 28.61], [-4.11, -0.0, 30.38], [-4.11, 2.37, 32.16], [-2.06, 1.2, 33.82], [-4.12, -0.03, 35.71], [-4.12, 2.43, 37.2], [-4.11, 4.75, 6.64], [-6.17, -3.56, 8.2], [-6.16, -1.19, 10.03], [-4.11, -2.37, 11.72], [0.0, 0.0, 13.5], [-0.0, 2.37, 15.27], [-4.11, -2.37, 16.97], [0.0, 0.0, 18.84], [-0.0, 2.37, 20.37], [-4.11, -2.37, 23.51], [0.0, 0.0, 25.04], [-0.0, 2.37, 26.91], [-4.11, -2.37, 28.61], [0.0, 0.0, 30.38], [-0.0, 2.37, 32.16], [-4.11, -2.37, 33.83], [-0.03, 0.01, 35.7], [-6.16, -1.23, 37.25], [-6.17, 1.19, 6.64], [-2.05, 3.56, 8.2], [-2.05, 5.94, 10.03], [-6.17, 1.19, 11.72], [-2.06, 3.56, 13.5], [-2.06, 5.93, 15.27], [-6.17, 1.19, 16.97], [-2.06, 3.56, 18.84], [-2.06, 5.93, 20.37], [-6.17, 1.19, 23.51], [-2.06, 3.56, 25.04], [-2.06, 5.93, 26.91], [-6.17, 1.19, 28.61], [-2.06, 3.56, 30.38], [-2.06, 5.93, 32.16], [-6.15, 1.19, 33.78], [-2.09, 3.55, 35.73], [-2.08, -1.17, 37.28], [-5.02, 4.07, 60.56], [-3.09, 0.66, 59.18], [-5.22, -2.71, 59.06], [-3.69, -1.84, 58.46], [-4.32, 2.79, 58.28], [-3.56, 1.46, 57.74], [-1.87, 2.1, 57.28], [-5.58, -2.14, 56.82], [-3.88, -1.51, 56.37], [-3.12, 4.29, 55.82], [-3.76, 1.8, 55.62], [-2.23, 2.67, 55.03], [-4.36, -0.68, 54.94], [-5.03, 4.11, 53.51], [-2.39, 2.93, 53.49], [-3.06, 0.6, 52.06], [-5.21, -2.75, 51.96], [-3.67, -1.91, 51.35], [-4.31, 2.7, 51.25], [-3.53, 1.44, 50.62], [-1.85, 2.09, 50.16], [-5.55, -2.21, 49.74], [-3.87, -1.56, 49.28], [-3.09, 4.3, 48.65], [-3.73, 1.79, 48.55], [-2.19, 2.64, 47.94], [-4.34, -0.71, 47.84], [-5.02, 4.08, 46.4], [-2.37, 2.9, 46.39], [-3.08, 0.61, 44.98], [-5.2, -2.77, 44.88], [-3.68, -1.88, 44.27], [-4.32, 2.75, 44.09], [-3.55, 1.42, 43.56], [-1.87, 2.05, 43.07], [-5.57, -2.2, 42.62], [-3.88, -1.58, 42.22], [-3.11, 4.23, 41.67], [-3.74, 1.75, 41.41], [-2.15, 2.6, 40.91], [-4.35, -0.76, 40.72], [-2.28, 3.07, 39.4], [-1.93, 5.85, 60.56], [-0.01, 2.44, 59.18], [-2.14, -0.93, 59.06], [-0.61, -0.06, 58.46], [-1.24, 4.57, 58.28], [-0.48, 3.24, 57.74], [-4.95, 0.32, 57.28], [-2.5, -0.36, 56.82], [-0.8, 0.27, 56.37], [-0.04, 6.07, 55.82], [-0.67, 3.58, 55.62], [-5.31, 0.89, 55.03], [-1.28, 1.1, 54.94], [-1.95, 5.89, 53.51], [-5.47, 1.15, 53.49], [-6.14, -1.18, 52.06], [-2.13, -0.97, 51.96], [-0.58, -0.13, 51.35], [-1.23, 4.48, 51.25], [-0.44, 3.22, 50.62], [-4.94, 0.31, 50.16], [-2.46, -0.43, 49.74], [-0.79, 0.22, 49.28], [-0.0, 6.08, 48.65], [-0.65, 3.57, 48.55], [-5.27, 0.86, 47.94], [-1.26, 1.07, 47.84], [-1.93, 5.86, 46.4], [-5.45, 1.12, 46.39], [-6.16, -1.19, 44.97], [-2.12, -0.98, 44.89], [-0.6, -0.11, 44.27], [-1.24, 4.53, 44.1], [-0.47, 3.2, 43.56], [-4.94, 0.28, 43.07], [-2.49, -0.4, 42.61], [-0.79, 0.2, 42.22], [-0.04, 6.0, 41.67], [-0.64, 3.51, 41.51], [-5.26, 0.8, 40.9], [-1.25, 1.03, 40.72], [-5.6, 1.14, 39.38]], "relaxed_positions_A": [[-2.05, 1.19, 6.64], [-4.11, 0.0, 8.2], [-4.11, 2.37, 10.03], [-2.06, 1.19, 11.72], [-4.11, 0.0, 13.5], [-4.11, 2.37, 15.27], [-2.06, 1.19, 16.97], [-4.11, 0.0, 18.84], [-4.11, 2.37, 20.37], [-2.06, 1.19, 23.51], [-4.11, 0.0, 25.04], [-4.11, 2.37, 26.91], [-2.06, 1.19, 28.61], [-4.11, 0.0, 30.38], [-4.11, 2.37, 32.16], [-2.06, 1.2, 33.83], [-4.14, -0.03, 35.77], [-4.12, 2.41, 37.22], [-4.11, 4.75, 6.64], [-6.17, -3.56, 8.2], [-6.16, -1.19, 10.03], [-4.11, -2.37, 11.72], [0.0, 0.0, 13.5], [0.0, 2.37, 15.27], [-4.11, -2.37, 16.97], [0.0, 0.0, 18.84], [0.0, 2.37, 20.37], [-4.11, -2.37, 23.51], [0.0, 0.0, 25.04], [0.0, 2.37, 26.91], [-4.11, -2.37, 28.61], [0.0, 0.0, 30.38], [0.0, 2.37, 32.16], [-4.1, -2.37, 33.85], [-0.04, 0.01, 35.76], [-6.15, -1.23, 37.29], [-6.17, 1.19, 6.64], [-2.05, 3.56, 8.2], [-2.05, 5.94, 10.03], [-6.17, 1.19, 11.72], [-2.06, 3.56, 13.5], [-2.06, 5.93, 15.27], [-6.17, 1.19, 16.97], [-2.06, 3.56, 18.84], [-2.06, 5.93, 20.37], [-6.17, 1.19, 23.51], [-2.06, 3.56, 25.04], [-2.06, 5.93, 26.91], [-6.17, 1.19, 28.61], [-2.06, 3.56, 30.38], [-2.06, 5.93, 32.16], [-6.15, 1.18, 33.79], [-2.11, 3.56, 35.76], [-2.08, -1.17, 37.31], [-5.02, 4.03, 60.56], [-3.09, 0.62, 59.18], [-5.23, -2.75, 59.06], [-3.7, -1.88, 58.45], [-4.33, 2.75, 58.27], [-3.56, 1.42, 57.73], [-1.87, 2.07, 57.27], [-5.58, -2.18, 56.82], [-3.89, -1.55, 56.37], [-3.13, 4.25, 55.82], [-3.76, 1.77, 55.62], [-2.23, 2.63, 55.02], [-4.37, -0.72, 54.94], [-5.04, 4.07, 53.5], [-2.39, 2.89, 53.49], [-3.06, 0.56, 52.05], [-5.22, -2.79, 51.96], [-3.67, -1.95, 51.34], [-4.32, 2.66, 51.25], [-3.53, 1.4, 50.61], [-1.86, 2.05, 50.15], [-5.55, -2.25, 49.74], [-3.88, -1.6, 49.28], [-3.09, 4.26, 48.65], [-3.74, 1.75, 48.55], [-2.2, 2.6, 47.93], [-4.35, -0.75, 47.84], [-5.02, 4.04, 46.4], [-2.37, 2.86, 46.39], [-3.07, 0.59, 44.98], [-5.2, -2.79, 44.88], [-3.68, -1.89, 44.28], [-4.31, 2.74, 44.09], [-3.54, 1.4, 43.56], [-1.85, 2.04, 43.07], [-5.57, -2.19, 42.64], [-3.88, -1.56, 42.21], [-3.11, 4.23, 41.66], [-3.73, 1.74, 41.42], [-2.17, 2.63, 40.91], [-4.36, -0.76, 40.73], [-2.28, 3.07, 39.38], [-1.94, 5.81, 60.56], [-0.01, 2.4, 59.18], [-2.15, -0.97, 59.06], [-0.61, -0.1, 58.45], [-1.24, 4.53, 58.27], [-0.48, 3.2, 57.73], [-4.96, 0.29, 57.27], [-2.5, -0.4, 56.82], [-0.81, 0.23, 56.37], [-0.04, 6.03, 55.82], [-0.68, 3.55, 55.62], [-5.31, 0.85, 55.02], [-1.28, 1.06, 54.94], [-1.96, 5.85, 53.5], [-5.48, 1.11, 53.49], [-6.15, -1.22, 52.05], [-2.13, -1.01, 51.96], [-0.59, -0.16, 51.34], [-1.24, 4.44, 51.25], [-0.45, 3.18, 50.61], [-4.94, 0.27, 50.15], [-2.47, -0.47, 49.74], [-0.79, 0.18, 49.28], [-0.01, 6.04, 48.65], [-0.65, 3.53, 48.55], [-5.28, 0.82, 47.93], [-1.26, 1.03, 47.84], [-1.94, 5.82, 46.4], [-5.46, 1.08, 46.39], [-6.15, -1.2, 44.98], [-2.12, -1.01, 44.88], [-0.6, -0.11, 44.28], [-1.23, 4.52, 44.1], [-0.46, 3.19, 43.56], [-4.93, 0.26, 43.07], [-2.49, -0.4, 42.64], [-0.79, 0.22, 42.21], [-0.03, 6.01, 41.65], [-0.64, 3.51, 41.51], [-5.28, 0.83, 40.9], [-1.25, 1.03, 40.73], [-5.6, 1.14, 39.37]], "largest_force_eV_per_A": 0.015}, "notes_on_the_results": {"warnings": ["In r²SCAN's narrower gaps the two crystals' bands overlap, so charge that passes between them may make the offsets too small."]}, "run_times": ["structure search with the learned potential PET-MAD and D3 (138 atoms): 267 s on 16 vCPUs (Intel Xeon).", "r²SCAN+rVV10 potentials and edges of a bulk crystal in our DFT code, 2 runs (9 to 14 atoms): 6 to 10 s each on 16 vCPUs (AMD EPYC, Intel Xeon).", "HSE06 band edges of a bulk crystal in our DFT code, 2 runs (9 to 14 atoms): 11 to 16 s each on 16 vCPUs (AMD EPYC, Intel Xeon).", "r²SCAN+rVV10 relaxation of a slab in our DFT code, 3 runs (54 to 138 atoms): 89 to 862 s each on 16 vCPUs (AMD EPYC).", "r²SCAN+rVV10 single point of a slab in our DFT code, 3 runs (54 to 138 atoms): 62 to 291 s each on 16 vCPUs (AMD EPYC)."]}